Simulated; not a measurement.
{"material": "I4/mcm Ta₅Ge₃(110) on P-4m2 InGaSb₂(100) [zincblende (110)]", "family": "metals on semiconductors and insulators", "design": {"substrate": "InGaSb2", "film": "Ta5Ge3", "fit": 1}, "method": "One abrupt interface between two stoichiometric slabs in vacuum, at 0 K, with the film strained to the substrate. Indices are on the axes of each space group's standard setting. Each crystal was relaxed beforehand in r²SCAN+rVV10 in VASP. The learned potential PET-MAD ranked its faces and endings, and with D3 chose the arrangement, and but for magnetic metals and some other magnets set the film's thinning and inner displacements and each slab's far face, which DFT holds as they are. r²SCAN+rVV10 in our DFT code (PAW, 480 eV, dipole correction) relaxed up to 6 Å on each side of the interface, and the same atoms of each slab alone, for up to three pairs of endings. The values are those of the pair with the highest work of separation less the cost of its two cuts, which is the potential's less what the bare slabs gain in DFT. Band edges are those of the unstrained bulk crystals in HSE06, plus any spin–orbit shift from r²SCAN in VASP, lined up by the atoms' potentials in each slab's middle, and followed to the interface along any field there.", "check_against_measurements": {"summary": "The barriers were compared with published measurements on 249 pairs, whatever face was measured and with a pair's two barriers related by its measured gap, and were 0.45 eV off for electrons and 0.53 for holes (root mean square), with the largest misses on wide gaps. Their differences between two substrates under one metal beat predicting none, though for electrons only narrowly without the gaps of over 5 eV, but those between two metals on one substrate didn't: they were 0.44 eV off against 0.38, though 70% of those measured at 0.2 eV or more had the right sign. The works were compared with those of 62 pairs, mostly from liquid drops on ceramics or glass and then raised by 28% (the median by which the solid metals' calculated surface energies exceed their liquids' measured surface tensions), and were 0.76 J/m² too high on average, most of all on nitrides, SiC and diamond, and their differences were worse than predicting none (1.04 against 0.54 J/m²). The dipole is unchecked. Where two metals' barriers were calculated to differ by 0.65 eV or more, the measured difference was typically a third of that, so a ranking of metals is the calculation's, and may not hold in real contacts. The 25 electron barriers that were calculated at 0.6 eV or less, with 1.5 eV or more for holes, were 0.5 eV too low on average. About a fifth of the library was added after this comparison: most of its magnets, ordered alloys and semimetals, every crystal of over 24 atoms, and those with Pr, Nd or a noble gas. Eleven electron barriers with those metals, seven of them Cr's, were then 0.77 eV off, or 0.43 without Cr on BN, which was 2.2 eV too low. Three more were stopped unfinished.", "properties": {"electron barrier": {"bar": "missed, with an error in a change of substrate of 0.63 eV, against a bar of 0.40 and 1.31 for predicting no change", "least_change_taken_as_resolved": "0.65 eV"}, "hole barrier": {"bar": "missed, with an error in a change of substrate of 0.80 eV, against a bar of 0.40 and 1.71 for predicting no change", "least_change_taken_as_resolved": "0.8 eV"}}, "failed": {"a barrier's change between two metals on one substrate": "an error of 0.44 eV, against a bar of 0.40 and 0.38 for predicting no change", "work of separation": "an error in a change of 1.04 J/m², against a bar of 0.45 and 0.54 for predicting no change"}}, "known_limit": "Against measurements of liquid metals on crystals with a gap, this method's works of separation did worse than predicting no change. They are those of ideal, clean faces, and can be many times the measured ones, above all on diamond, SiC and nitrides.", "warnings": ["Under this face, InGaSb₂'s ordered cell has planes with unlike shares of In and Ga, where a random alloy's are alike. So its bare levels and the values belong to this ordering and ending, and needn't be the alloy's.", "InGaSb₂ is a small ordered cell, which stands for a crystal whose mixed atoms are usually disordered. Its gap and band edges may differ from a random one's by a few tenths of an eV.", "Nothing tests how far the two crystals would react in time, or whether this interface could be grown. Other faces, endings or oxygen contents can give very different values."], "caution": "Some of these results are doubtful; see the notes after them.", "substrate": {"formula": "InGaSb2", "space_group": "P-4m2", "lattice_lengths_A": [4.445, 4.445, 6.388], "face": "(100)", "cells_in_the_ending": 1, "outer_planes_before_relaxing": "GaSb, InSb at 2.2 Å", "on_the_relaxed_bare_face": "each element's outermost atom lies at a depth of 0.0 Å for Sb, 0.9 Å for Ga and 2.4 Å for In", "hse06_gap_eV": 0.11, "r2scan_rvv10_gap_without_spin_orbit_coupling_eV": 0.06, "spin_orbit_coupling_included": true, "bare_ionisation_energy_eV": 4.59, "bare_electron_affinity_eV": 4.47}, "film": {"formula": "Ta5Ge3", "space_group": "I4/mcm", "lattice_lengths_A": [10.078, 10.078, 5.142], "face": "(110)", "cells_in_the_ending": 1, "outer_planes_before_relaxing": "Ta₂Ge, Ta₂ at 1.1 Å, Ta₂Ge₂ at 2.5 Å", "on_the_relaxed_bare_face": "each element's outermost atom lies at a depth of 0.0 Å for Ge and 0.1 Å for Ta", "note": "The lattice lengths are the unstrained crystal's, and the bare levels the strained film's.", "bare_work_function_eV": 4.1}, "fit": "3 cells of Ta₅Ge₃(110) on 4 of InGaSb₂(100), with [1-11] along [011], in 113.6 Å² and 176 atoms; the film is strained by +2.7% and +0.6% in the plane and −0.9% along its normal", "values": {"electron_barrier_eV": -0.1, "hole_barrier_eV": 0.21, "work_of_separation_J_per_m2": 2.36, "shortest_distance_across_A": 2.53, "interface_dipole_eV": -0.27}, "standard_errors": {"electron_barrier_eV": 0.2, "hole_barrier_eV": 0.2, "interface_dipole_eV": 0.2}, "definitions": {"electron_barrier_eV": "The substrate's conduction edge less the Fermi level.", "hole_barrier_eV": "The Fermi level less the substrate's valence edge.", "work_of_separation_J_per_m2": "The energy to part the interface into two relaxed slabs, with the film still strained.", "shortest_distance_across_A": "The shortest distance between an atom of the substrate and one of the film.", "interface_dipole_eV": "How far joining raises the film's levels against the substrate's, from where a common vacuum level puts them.", "standard_errors": "Rough allowances for tied endings, a field in a slab, charge in r²SCAN's bands or a semimetal's gap on the k-mesh. They aren't statistical, and leave out the method's own error."}, "search": ["the learned potential PET-MAD, with D3's dispersion, relaxed 48 placings of 6 pairs of endings, and has a work of separation of 2.40 J/m² for this one", "InGaSb₂ ends, before relaxing and in one cell of its face, in GaSb, InSb at 2.2 Å", "Ta₅Ge₃ ends, before relaxing and in one cell of its face, in Ta₂Ge, Ta₂ at 1.1 Å, Ta₂Ge₂ at 2.5 Å", "InGaSb₂'s indices are on its ordered cell's axes, and its (100) is the (110) face of its parent zincblende"], "other_endings": ["in the same DFT with InGaSb₂ ending in InSb, GaSb at 2.2 Å, which ranks 0.12 J/m² behind: electron barrier −0.07 eV, hole barrier 0.18 eV, dipole −0.16 eV and work of separation 2.24 J/m², with a bare ionisation energy of 4.44 eV for InGaSb₂ and Ge–In nearest across (its joined cell's furthest atom, of In, moved 1.57 Å; less sure, for charge in r²SCAN's own bands, a negative barrier, a rearranged joined cell and the start of a reaction or of mixing)", "in the same DFT with Ta₅Ge₃ ending in Ge, Ta₂Ge at 1.1 Å, Ta₂ at 2.1 Å (the cut goes through a plane of Ge₂, and leaves it partly filled, with Ge), which ranks 0.65 J/m² behind: electron barrier −0.03 eV, hole barrier 0.14 eV, dipole +0.28 eV and work of separation 1.68 J/m², with a bare work function of 4.72 eV for Ta₅Ge₃ and Ge–Ga nearest across (its joined cell's furthest atom, of Ga, moved 2.42 Å; less sure, for charge in r²SCAN's own bands, a negative barrier, a rearranged joined cell and the start of a reaction or of mixing)"], "bonding": "shortest distance across 2.53 Å (Ta–Ga, the film's atom first); contacts within 1.17 times their covalent radii and 0.7 Å of both atoms' shortest: Ta–Ga 9.7 per nm² at 2.53–2.99 Å, Ge–Ga 0.9 per nm² at 2.55 Å, Ge–Sb 1.8 per nm² at 2.72–2.73 Å, Ta–Sb 11.4 per nm² at 2.75–3.17 Å, Ta–In 1.8 per nm² at 3.05–3.27 Å", "structure": {"cell_A": [[4.445, 6.388, 0.0], [-13.334, 6.388, 0.0], [0.0, 0.0, 48.0]], "symbols": "In Sb Ga Sb In Sb Ga Sb In Sb Ga Sb In Sb Ga Sb In Sb Ga Sb In Sb Ga Sb In Sb Ga Sb In Sb Ga Sb In Sb Ga Sb In Sb Ga Sb In Sb Ga Sb In Sb Ga Sb In Sb Ga Sb In Sb Ga Sb In Sb Ga Sb In Sb Ga Sb In Sb Ga Sb In Sb Ga Sb In Sb Ga Sb In Sb Ga Sb Ge Ge Ta Ta Ge Ta Ta Ta Ta Ge Ge Ta Ta Ge Ta Ta Ge Ge Ta Ta Ge Ta Ta Ta Ta Ge Ge Ta Ta Ge Ta Ta Ge Ge Ta Ta Ge Ta Ta Ta Ta Ge Ge Ta Ta Ge Ta Ta Ge Ge Ta Ta Ge Ta Ta Ta Ta Ge Ge Ta Ta Ge Ta Ta Ge Ge Ta Ta Ge Ta Ta Ta Ta Ge Ge Ta Ta Ge Ta Ta Ge Ge Ta Ta Ge Ta Ta Ta Ta Ge Ge Ta Ta Ge Ta Ta", "substrate_atoms": 80, "positions_from_the_learned_potential_A": [[-8.9, 5.94, 7.33], [-6.67, 10.85, 6.58], [-6.66, 9.63, 8.97], [-8.89, 8.14, 9.03], [-8.89, 6.39, 11.24], [-6.67, 11.07, 11.24], [-6.67, 9.58, 13.47], [-8.89, 8.1, 13.47], [-8.89, 6.39, 15.69], [-6.67, 11.07, 15.69], [-6.67, 9.58, 17.91], [-8.89, 8.1, 17.91], [-8.89, 6.39, 20.13], [-6.67, 11.07, 20.13], [-6.52, 9.38, 22.15], [-8.84, 8.12, 22.36], [-8.79, 6.39, 24.56], [-6.66, 11.25, 23.97], [-7.49, 10.3, 26.19], [-9.46, 7.41, 27.12], [-4.45, 5.94, 7.33], [-6.67, 4.46, 6.58], [-6.66, 3.25, 8.97], [-4.44, 8.14, 9.03], [-4.44, 6.39, 11.24], [-6.67, 4.68, 11.24], [-6.67, 3.19, 13.47], [-4.44, 8.1, 13.47], [-4.44, 6.39, 15.69], [-6.67, 4.68, 15.69], [-6.67, 3.19, 17.91], [-4.44, 8.1, 17.91], [-4.44, 6.39, 20.13], [-6.67, 4.68, 20.13], [-2.32, 9.57, 22.41], [-4.4, 7.87, 22.68], [-4.29, 6.47, 25.56], [-6.49, 4.72, 24.74], [-6.35, 3.44, 27.16], [-4.58, 9.71, 26.61], [-8.9, 12.33, 7.33], [2.22, 4.46, 6.58], [2.23, 3.25, 8.97], [0.0, 1.75, 9.03], [0.0, 0.0, 11.24], [2.22, 4.68, 11.24], [2.22, 3.19, 13.47], [-0.0, 1.71, 13.47], [0.0, 0.0, 15.69], [2.22, 4.68, 15.69], [2.22, 3.19, 17.91], [-0.0, 1.71, 17.91], [0.0, 0.0, 20.13], [2.22, 4.68, 20.13], [-11.08, 9.58, 22.33], [-0.06, 1.85, 22.23], [4.32, 6.31, 24.18], [2.2, 4.56, 24.62], [2.42, 3.61, 27.14], [0.41, 1.47, 26.55], [-0.01, 5.94, 7.33], [-2.23, 4.46, 6.58], [-2.22, 3.25, 8.97], [0.0, 8.14, 9.03], [0.0, 6.39, 11.24], [-2.22, 4.68, 11.24], [-2.22, 3.19, 13.47], [0.0, 8.1, 13.47], [0.0, 6.39, 15.69], [-2.22, 4.68, 15.69], [-2.22, 3.19, 17.91], [0.0, 8.1, 17.91], [0.0, 6.39, 20.13], [-2.22, 4.68, 20.13], [-2.34, 3.18, 22.26], [-0.07, 8.08, 22.39], [-0.05, 6.23, 24.5], [-2.38, 4.65, 24.42], [-2.27, 2.89, 26.31], [-0.59, 7.41, 27.05], [0.83, 5.4, 41.42], [-0.65, 7.53, 41.42], [-1.68, 5.2, 40.36], [-4.06, 3.46, 40.36], [-1.39, 2.21, 40.34], [1.02, 7.13, 39.29], [0.64, 3.66, 39.28], [-0.66, 1.13, 37.91], [-2.12, 3.27, 37.9], [-0.89, 5.75, 37.9], [-4.86, 2.91, 37.9], [0.67, 3.69, 36.46], [0.99, 7.11, 36.46], [-1.39, 2.2, 35.54], [-4.07, 3.46, 35.41], [-1.67, 5.2, 35.41], [-0.65, 7.53, 34.37], [0.83, 5.4, 34.37], [-0.2, 3.07, 33.37], [-2.59, 1.35, 33.35], [-2.87, 4.33, 33.2], [-4.94, 2.85, 32.25], [-0.82, 5.85, 32.27], [-2.14, 3.28, 30.82], [-0.62, 1.16, 30.83], [0.58, 3.63, 30.95], [1.1, 7.19, 30.85], [-0.74, 5.9, 29.43], [-4.91, 2.9, 29.39], [-2.85, 4.48, 28.38], [-2.44, 1.42, 28.43], [-0.23, 3.28, 28.52], [-6.57, 3.27, 41.42], [-8.06, 5.4, 41.42], [-4.64, 9.45, 40.36], [-7.03, 7.72, 40.36], [-4.36, 6.47, 40.34], [-6.39, 5.0, 39.29], [-2.32, 7.92, 39.28], [-3.62, 5.39, 37.91], [-5.09, 7.53, 37.9], [-3.85, 10.01, 37.9], [-7.82, 7.17, 37.9], [-2.29, 7.95, 36.46], [-6.42, 4.98, 36.46], [-4.35, 6.46, 35.54], [-7.04, 7.72, 35.41], [-4.64, 9.46, 35.41], [-8.06, 5.4, 34.37], [-6.58, 3.27, 34.37], [-3.15, 7.33, 33.32], [-5.54, 5.59, 33.35], [-5.84, 8.58, 33.21], [-7.9, 7.09, 32.27], [-3.77, 10.06, 32.27], [-5.07, 7.52, 30.87], [-3.58, 5.43, 30.86], [-2.36, 7.91, 30.77], [-6.31, 5.03, 30.87], [-3.72, 10.12, 29.38], [-7.92, 6.92, 29.44], [-5.96, 8.46, 28.51], [-5.46, 5.69, 28.46], [-3.25, 7.4, 28.29], [-9.54, 7.52, 41.42], [-11.02, 9.66, 41.42], [-12.05, 7.32, 40.36], [3.34, 5.59, 40.36], [-7.32, 10.72, 40.34], [-9.35, 9.26, 39.29], [-9.73, 5.79, 39.28], [-6.59, 9.65, 37.91], [-8.05, 11.79, 37.9], [-11.26, 7.88, 37.9], [2.55, 5.04, 37.9], [-9.7, 5.82, 36.46], [-9.38, 9.24, 36.46], [-7.32, 10.72, 35.54], [3.34, 5.59, 35.41], [-12.05, 7.33, 35.41], [-11.02, 9.66, 34.37], [-9.54, 7.53, 34.37], [-10.57, 5.19, 33.35], [-8.52, 9.84, 33.34], [-13.26, 6.48, 33.21], [2.48, 4.99, 32.27], [-11.19, 7.92, 32.25], [-8.08, 11.75, 30.89], [-6.58, 9.63, 30.87], [-9.81, 5.73, 30.87], [-9.36, 9.26, 30.86], [-11.26, 7.96, 29.37], [2.3, 4.94, 29.42], [-8.88, 12.49, 28.45], [-8.48, 9.78, 28.46], [-6.15, 11.46, 28.46]], "relaxed_positions_A": [[-8.9, 5.94, 7.33], [-6.67, 10.85, 6.58], [-6.66, 9.63, 8.97], [-8.89, 8.14, 9.03], [-8.89, 6.39, 11.24], [-6.67, 11.07, 11.24], [-6.67, 9.58, 13.47], [-8.89, 8.1, 13.47], [-8.89, 6.39, 15.69], [-6.67, 11.07, 15.69], [-6.67, 9.58, 17.91], [-8.89, 8.1, 17.91], [-8.89, 6.39, 20.13], [-6.67, 11.07, 20.13], [-6.55, 9.42, 22.19], [-8.86, 8.12, 22.35], [-8.8, 6.45, 24.59], [-6.69, 11.35, 23.95], [-7.44, 10.44, 26.21], [-9.43, 7.49, 27.18], [-4.45, 5.94, 7.33], [-6.67, 4.46, 6.58], [-6.66, 3.25, 8.97], [-4.44, 8.14, 9.03], [-4.44, 6.39, 11.24], [-6.67, 4.68, 11.24], [-6.67, 3.19, 13.47], [-4.44, 8.1, 13.47], [-4.44, 6.39, 15.69], [-6.67, 4.68, 15.69], [-6.67, 3.19, 17.91], [-4.44, 8.1, 17.91], [-4.44, 6.39, 20.13], [-6.67, 4.68, 20.13], [-2.34, 9.6, 22.44], [-4.42, 7.9, 22.67], [-4.29, 6.64, 25.57], [-6.49, 4.77, 24.78], [-6.31, 3.51, 27.24], [-4.52, 9.76, 26.6], [-8.9, 12.33, 7.33], [2.22, 4.46, 6.58], [2.23, 3.25, 8.97], [0.0, 1.75, 9.03], [0.0, 0.0, 11.24], [2.22, 4.68, 11.24], [2.22, 3.19, 13.47], [0.0, 1.71, 13.47], [0.0, 0.0, 15.69], [2.22, 4.68, 15.69], [2.22, 3.19, 17.91], [0.0, 1.71, 17.91], [0.0, 0.0, 20.13], [2.22, 4.68, 20.13], [-11.14, 9.54, 22.34], [-0.12, 1.81, 22.22], [4.16, 6.21, 24.11], [2.12, 4.41, 24.69], [2.4, 3.52, 27.26], [-0.31, 1.53, 26.37], [-0.01, 5.94, 7.33], [-2.23, 4.46, 6.58], [-2.22, 3.25, 8.97], [0.0, 8.14, 9.03], [0.0, 6.39, 11.24], [-2.22, 4.68, 11.24], [-2.22, 3.19, 13.47], [0.0, 8.1, 13.47], [0.0, 6.39, 15.69], [-2.22, 4.68, 15.69], [-2.22, 3.19, 17.91], [0.0, 8.1, 17.91], [0.0, 6.39, 20.13], [-2.22, 4.68, 20.13], [-2.4, 3.15, 22.24], [-0.12, 8.04, 22.41], [-0.09, 6.13, 24.51], [-2.51, 4.69, 24.36], [-2.59, 3.05, 26.37], [-0.58, 7.45, 27.02], [0.91, 5.43, 41.45], [-0.57, 7.56, 41.45], [-1.6, 5.23, 40.4], [-3.99, 3.5, 40.4], [-1.31, 2.24, 40.38], [1.1, 7.16, 39.32], [0.72, 3.7, 39.32], [-0.58, 1.17, 37.94], [-2.04, 3.31, 37.94], [-0.81, 5.79, 37.94], [-4.78, 2.95, 37.94], [0.75, 3.72, 36.5], [1.07, 7.14, 36.5], [-1.31, 2.24, 35.58], [-3.99, 3.5, 35.45], [-1.6, 5.24, 35.44], [-0.57, 7.56, 34.4], [0.91, 5.43, 34.41], [-0.11, 3.11, 33.41], [-2.52, 1.39, 33.39], [-2.79, 4.36, 33.23], [-4.87, 2.87, 32.26], [-0.72, 5.86, 32.28], [-2.04, 3.3, 30.87], [-0.55, 1.19, 30.88], [0.68, 3.64, 30.96], [1.18, 7.25, 30.89], [-0.6, 5.88, 29.38], [-4.8, 2.9, 29.43], [-2.73, 4.49, 28.47], [-2.49, 1.35, 28.42], [-0.07, 3.2, 28.54], [-6.49, 3.3, 41.45], [-7.98, 5.43, 41.45], [-4.56, 9.49, 40.4], [-6.95, 7.76, 40.4], [-4.28, 6.5, 40.38], [-6.31, 5.03, 39.32], [-2.24, 7.96, 39.32], [-3.54, 5.43, 37.94], [-5.01, 7.57, 37.94], [-3.77, 10.05, 37.94], [-7.74, 7.2, 37.94], [-2.21, 7.98, 36.5], [-6.34, 5.01, 36.5], [-4.27, 6.49, 35.58], [-6.96, 7.76, 35.45], [-4.56, 9.5, 35.44], [-7.98, 5.43, 34.4], [-6.5, 3.3, 34.41], [-3.05, 7.36, 33.35], [-5.47, 5.62, 33.38], [-5.77, 8.63, 33.26], [-7.82, 7.14, 32.3], [-3.7, 10.09, 32.3], [-5.0, 7.54, 30.94], [-3.52, 5.45, 30.88], [-2.28, 7.9, 30.79], [-6.24, 5.05, 30.9], [-3.7, 10.13, 29.43], [-7.83, 6.98, 29.49], [-5.87, 8.47, 28.57], [-5.42, 5.74, 28.5], [-3.2, 7.44, 28.3], [-9.46, 7.56, 41.45], [-10.94, 9.69, 41.45], [-11.97, 7.36, 40.4], [3.42, 5.63, 40.4], [-7.24, 10.76, 40.38], [-9.27, 9.29, 39.32], [-9.65, 5.83, 39.32], [-6.51, 9.69, 37.94], [-7.97, 11.83, 37.94], [-11.18, 7.92, 37.94], [2.63, 5.08, 37.94], [-9.62, 5.85, 36.5], [-9.3, 9.27, 36.5], [-7.24, 10.75, 35.58], [3.41, 5.63, 35.45], [-11.97, 7.37, 35.44], [-10.94, 9.69, 34.4], [-9.46, 7.56, 34.41], [-10.48, 5.23, 33.39], [-8.46, 9.9, 33.38], [-13.18, 6.53, 33.26], [2.56, 5.03, 32.31], [-11.1, 7.97, 32.3], [-8.0, 11.79, 30.96], [-6.49, 9.69, 30.9], [-9.74, 5.77, 30.91], [-9.24, 9.33, 30.89], [-11.14, 8.05, 29.45], [2.44, 5.05, 29.46], [-8.71, 12.72, 28.53], [-8.41, 9.9, 28.49], [-6.03, 11.48, 28.48]], "largest_force_eV_per_A": 0.039}, "notes_on_the_results": {"warnings": ["r²SCAN inverts InGaSb₂'s bands, at least with spin–orbit coupling, so its shifts are those of its p and s levels at Γ, which were told apart once beforehand. Its edges are less sure for that.", "The Fermi level has reached r²SCAN's own conduction band, whose carriers hold it back, so the barriers are less sure. The edges are read just behind the relaxed atoms.", "A negative barrier's size isn't reliable, since the edges were corrected after the charge had settled, and the k-mesh misses the band's extremum. It means that there is little or no barrier, and that the other is about the gap.", "The joined cell has rearranged, moving an atom of Sb in InGaSb₂ by 1.7 Å, and another search could end elsewhere."]}, "run_times": ["structure search with the learned potential PET-MAD and D3 (176 atoms): 533 s on 16 vCPUs (AMD EPYC).", "r²SCAN+rVV10 potentials and edges of a bulk crystal in our DFT code (4 atoms): 4 s on 16 vCPUs (AMD EPYC).", "HSE06 band edges of a bulk crystal in our DFT code (4 atoms): 6 s on 16 vCPUs (AMD EPYC).", "r²SCAN+rVV10 relaxation of a slab in our DFT code, 7 runs (80 to 176 atoms): 106 to 1,753 s each on 16 vCPUs (Intel Xeon).", "r²SCAN+rVV10 single point of a slab in our DFT code, 3 runs (176 atoms): 209 to 464 s each on 60 vCPUs (Intel Xeon).", "r²SCAN+rVV10 single point of a slab in our DFT code, 4 runs (80 to 96 atoms): 87 to 187 s each on 16 vCPUs (Intel Xeon)."]}